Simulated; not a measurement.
{"series": "Core-level shifts of the host's atoms around native defects in diamond", "what_changes": "the defect, its site and its charge", "about": "These values are gathered from the members' own records, and the series may have further members that aren't given here. A pair of members is compared in the methods that have both. The methods disagree on it if two put it in opposite orders, each by more than any stated margin, and it's otherwise too close to tell if one is within that margin. Signs are counted likewise. A percentage is null where the mean size is within the margin. Agreement between methods doesn't show that they're right.", "quantities": [{"quantity": "the C 1s shift of the defect's own C, or else of the one whose bonds it changes most, or if our count of bonds finds none, of the one within 5.5 Å that has the largest initial-state shift, against its own site in the perfect crystal (or, if it's on none, the mean of the sites), in eV", "methods_and_checks": ["Each is a ΔSCF shift in VASP, with a whole core hole, on r²SCAN's structure in a cell of 216 sites, and is positive for a higher binding energy. A small v is a vacancy. This method missed its lab check: r²SCAN's shifts of hosts' atoms were a mean 56% off those measured for the same bonds at surfaces, at interfaces and in films, mostly too large at charged defects and too small at neutral ones, and its shifts of guests were 89% off. That of Si–H in silicon had the wrong sign, and no metal's line was checked. With one k-point, atoms that should be alike beside a deep defect in silicon can differ in their places and shifts, and the most shifted of them is the one given. This host has shown the same error."], "members": [{"member": "C_i(-2)", "note": "The C is part of the defect itself, on no site of C's own or sharing one, and has 4 C at 1.33 to 1.60 Å.", "r²SCAN": -4.03, "HSE06": -4.16, "PBEsol": -3.93}, {"member": "C_i–C_i(0)", "note": "The C is part of the defect itself, on no site of C's own or sharing one, and has 3 C at 1.29 to 1.40 Å.", "r²SCAN": -2.44, "HSE06": -2.52, "PBEsol": -2.36}], "agreement": {"margin": 0.1, "all methods": {"on_each_member's_sign": {"agree": 2, "disagree": 0}, "on_each_pair's_order": {"agree": 1, "disagree": 0}}, "HSE06 against r²SCAN": {"on_each_member's_sign": {"agree": 2, "disagree": 0}, "on_each_pair's_order": {"agree": 1, "disagree": 0}, "mean_difference": -0.105, "mean_absolute_difference_as_percent_of_the_mean_size": 3.2, "mean_absolute_difference_in_changes_between_members_as_percent_of_their_mean_size": 3.1}, "PBEsol against r²SCAN": {"on_each_member's_sign": {"agree": 2, "disagree": 0}, "on_each_pair's_order": {"agree": 1, "disagree": 0}, "mean_difference": 0.09, "mean_absolute_difference_as_percent_of_the_mean_size": 2.8, "mean_absolute_difference_in_changes_between_members_as_percent_of_their_mean_size": 1.3}}}]}